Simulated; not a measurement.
{"property": "how strain changes a point defect's energies", "host": "zircon-type HfSiO4", "formula": "HfSiO4", "defect": "Sn on a site of Hf", "symbol": "Sn_Hf", "method": "Plane-wave PAW DFT in our DFT code, in a supercell of 180 sites with one k-point away from Γ, Gaussian smearing of 0.01 eV and no symmetry, at 0 K and without vibrations, dispersion or spin–orbit coupling. Each charge starts from its own lowest site, structure and spin, which a search of many sites, rebonded shapes and random moves had found in r²SCAN and HSE06, without strain. HSE06 relaxed the atoms to 0.005 eV/Å without strain, and to 0.01 at each strain of the series. DD-r²SCAN, r²SCAN and HSEsol each moved the atoms again, without strain. Each method has its own lattice and elastic constants, and its cutoff's middle is 510 eV in HSE06, 570 eV in DD-r²SCAN, 570 eV in r²SCAN and 570 eV in HSEsol. DD-r²SCAN is a dielectric-dependent global hybrid on r²SCAN, whose 26.9% of exact exchange is the inverse of r²SCAN's optical permittivity. Each relaxed cell was searched for lower electronic states, with an open shell's net spin held. A strained one starts from the unstrained structure and magnetic order, so another form may come lower under strain. Dipoles come from the stress less the perfect supercell's, averaged over the defect's own symmetry. Charged formation energies have Kumagai and Oba's correction, with r²SCAN's static permittivity and its slope in the strain. Their dipoles take the band edge's own slope, in place of the program's estimated offset.", "known_error": "Against measurements, and as a share of their mean size, HSE06 missed the volumes of 12 dopants in Si, Ge, GaAs and diamond by 20% on average, the pressure shifts of 16 levels in Si, Ge, GaAs and InP by 19%, and the traceless dipoles of 6 defects in Si and diamond by 26%, with every clear sign right. Most of those levels' shifts are largely the band's own. No other host was checked, and so no oxide or nitride.", "definitions": "Strain and stress are positive in tension. The conventional cell's a lies along x and its b in the plane of x and y, and tensors are listed as xx, yy, zz, yz, xz and xy. The elastic dipole is minus the formation energy's slope in the strain, with the atoms' chemical potentials fixed. The relaxation volume is that energy's slope in the pressure, where 1 Å³ is 6.24 meV/GPa. It's the crystal's change of volume at a fixed number of sites. An atom's listed neighbours are only its nearest, and may leave out bonds that are over about a tenth longer. A charged defect's values depend on where its electrons go, and have the Fermi level tied to the valence band's top unless they name the conduction band. Where a strain splits either edge, dipoles and slopes take its mean, while the series takes the highest valence state and the lowest conduction one. Under biaxial strain the crystal is a film on the named plane with a free face, and under uniaxial stress a bar along the named direction with free sides, both by linear elasticity. Slopes are for the printed orientation under each equivalent plane or direction. The series takes at each sign the one that lowers the energy most, as if the defect could turn. Each charge is oriented and turned by itself, so the difference of two charges' printed slopes needn't be a level's. The values hold only for the printed form and its copies under the host's symmetry. Any form on an unlike site or along an unlike bond wasn't strained, though it can lie close in energy and have slopes of the other sign.", "notes": ["All the methods share a supercell and k-point that needn't have the host's symmetry. Where an unpaired electron has nearly equal orbitals to choose from, that can pick one or turn the dipole.", "r²SCAN has no value for the charge +1, since a carrier spread over the supercell."], "host_crystal": {"space_group": "I4_1/amd", "a_b_c_Å": {"HSE06": [6.591, 6.591, 5.958], "DD-r²SCAN": [6.552, 6.552, 5.937], "r²SCAN": [6.581, 6.581, 5.971], "HSEsol": [6.547, 6.547, 5.927]}, "volume_per_atom_Å3": {"HSE06": 10.78, "DD-r²SCAN": 10.62, "r²SCAN": 10.78, "HSEsol": 10.58}, "bulk_modulus_GPa": {"HSE06": 231, "DD-r²SCAN": 248, "r²SCAN": 235, "HSEsol": 244}, "elastic_constants_in_HSE06_GPa": {"C11": 438, "C12": 66, "C13": 155, "C33": 507, "C44": 116, "C66": 53}, "band_gap_eV": {"HSE06": 7.24, "DD-r²SCAN": 8.67, "r²SCAN": 5.99, "HSEsol": 7.25}, "gap_under_pressure_meV_per_GPa": {"HSE06": 24.6, "DD-r²SCAN": 24.3, "r²SCAN": 24.8, "HSEsol": 22.5}, "dipole_to_add_per_unit_charge_for_the_conduction_band_in_HSE06_eV": [5.8, 5.8, 5.3, 0.0, 0.0, 0.0]}, "states": [{"charge": 1, "net_spin_μB": 1, "structure_in_HSE06": {"point_group_within_0.04_Å": "1", "in_words": "One Sn has 7 O at 2.04 to 2.21 Å, and lies 0.16 Å from a site of Hf, which in the perfect crystal has 8 neighbours at a mean 2.19 Å. The host's other largest moves are O by 0.43 Å. The largest moments, in μB, are 0.55 on O and 0.30 on O.", "nearest_atoms_Å": ["Sn 0.00 0.00 0.00", "O 0.01 -2.03 -0.27", "O -2.03 0.09 0.52", "O 0.02 2.10 -0.19", "O 2.03 0.12 0.54", "O -1.20 0.06 -1.81", "O 1.23 0.06 -1.80", "O 0.01 -0.98 1.98", "O -0.17 1.49 2.37", "O -1.16 3.27 3.53"]}, "Bader_charges_and_volumes_in_HSE06": "Sn +2.71 e and 9.4 Å³; the perfect host's Hf +2.85 e and 9.4 Å³; the perfect host's O -1.54 e and 13.1 Å³; the perfect host's Si +3.30 e and 2.8 Å³", "elastic_dipole_eV": {"HSE06": [-1.2, -1.4, 4.0, 1.1, 0.3, 1.1], "DD-r²SCAN": [-3.3, -0.5, 4.0, 1.8, 0.4, 0.8], "HSEsol": [-1.4, -2.1, 4.0, 0.8, 0.2, 1.2]}, "relaxation_volume_Å3": {"HSE06": -0.1, "DD-r²SCAN": -0.4, "HSEsol": -0.3}, "relaxation_volume_with_the_Fermi_level_at_the_conduction_band_Å3": {"HSE06": 3.8, "DD-r²SCAN": 3.5, "HSEsol": 3.3}, "slopes_of_the_formation_energy": {"meV_per_%_of_biaxial_strain": {"(0 0 1)": {"HSE06": 51, "DD-r²SCAN": 62, "HSEsol": 59}}, "meV_per_%_of_strain_under_uniaxial_stress": {"[1 0 0]": {"HSE06": 23, "DD-r²SCAN": 44, "HSEsol": 24}, "[0 1 0]": {"HSE06": 25, "DD-r²SCAN": 15, "HSEsol": 32}}}}, {"charge": 0, "net_spin_μB": 0, "structure_in_HSE06": {"point_group_within_0.1_Å": "-42m", "in_words": "One Sn has 4 O at 2.10 Å and 4 O at 2.27 to 2.28 Å, and lies on a site of Hf, which in the perfect crystal has 8 neighbours at a mean 2.19 Å.", "nearest_atoms_Å": ["Sn 0.00 0.00 0.00", "O 0.00 2.06 -0.39", "O 2.06 0.00 0.39", "O -2.06 0.00 0.39", "O 0.00 -2.06 -0.39", "O 0.00 -1.22 1.92", "O 1.22 0.00 -1.92", "O 0.00 1.22 1.92", "O -1.22 0.00 -1.92"]}, "Bader_charges_and_volumes_in_HSE06": "Sn +2.72 e and 9.2 Å³", "elastic_dipole_eV": {"HSE06": [-2.7, -2.7, 0.4, 0.0, 0.0, 0.0], "DD-r²SCAN": [-3.6, -3.6, -0.1, 0.0, 0.0, 0.0], "r²SCAN": [-2.2, -2.2, 0.9, 0.0, 0.0, 0.0], "HSEsol": [-2.9, -2.9, 0.6, 0.0, 0.0, 0.0]}, "relaxation_volume_Å3": {"HSE06": -1.4, "DD-r²SCAN": -1.8, "r²SCAN": -1.0, "HSEsol": -1.4}, "slopes_of_the_formation_energy": {"meV_per_%_of_biaxial_strain": {"(0 0 1)": {"HSE06": 57, "DD-r²SCAN": 72, "r²SCAN": 50, "HSEsol": 62}}, "meV_per_%_of_strain_under_uniaxial_stress": {"[1 0 0], [0 1 0]": {"HSE06": 27, "DD-r²SCAN": 34, "r²SCAN": 24, "HSEsol": 29}}}}, {"charge": -2, "net_spin_μB": 0, "structure_in_HSE06": {"point_group_within_0.1_Å": "-42m", "in_words": "One Sn has 4 O at 2.32 Å and 4 O at 2.51 Å, and lies on a site of Hf, which in the perfect crystal has 8 neighbours at a mean 2.19 Å.", "nearest_atoms_Å": ["Sn 0.00 0.00 0.00", "O -0.01 2.29 -0.35", "O 2.29 0.01 0.35", "O -2.29 -0.01 0.35", "O 0.01 -2.29 -0.35", "O 0.00 -1.32 2.13", "O 1.32 0.00 -2.13", "O 0.00 1.32 2.13", "O -1.32 0.00 -2.13"]}, "Bader_charges_and_volumes_in_HSE06": "Sn +1.63 e and 14.7 Å³", "elastic_dipole_eV": {"HSE06": [26.5, 26.5, 29.7, 0.0, 0.0, 0.0], "DD-r²SCAN": [27.7, 27.7, 30.6, 0.0, 0.0, 0.0], "r²SCAN": [26.5, 26.5, 29.3, 0.0, 0.0, 0.0], "HSEsol": [26.8, 26.8, 29.1, 0.0, 0.0, 0.0]}, "relaxation_volume_Å3": {"HSE06": 18.9, "DD-r²SCAN": 18.3, "r²SCAN": 18.5, "HSEsol": 17.9}, "relaxation_volume_with_the_Fermi_level_at_the_conduction_band_Å3": {"HSE06": 11.0, "DD-r²SCAN": 10.5, "r²SCAN": 10.6, "HSEsol": 10.7}, "slopes_of_the_formation_energy": {"meV_per_%_of_biaxial_strain": {"(0 0 1)": {"HSE06": -349, "DD-r²SCAN": -367, "r²SCAN": -348, "HSEsol": -358}}, "meV_per_%_of_strain_under_uniaxial_stress": {"[1 0 0], [0 1 0]": {"HSE06": -166, "DD-r²SCAN": -174, "r²SCAN": -165, "HSEsol": -169}}}}], "levels": [{"transition": "(+1/0)", "above_the_valence_band_eV": {"HSE06": 0.06, "DD-r²SCAN": 0.72, "HSEsol": 0.01}, "growth_of_its_distance_from_the_valence_band_meV_per_GPa": {"HSE06": -8, "DD-r²SCAN": -9, "HSEsol": -7}, "growth_of_its_distance_from_the_conduction_band_meV_per_GPa": {"HSE06": 33, "DD-r²SCAN": 33, "HSEsol": 29}}, {"transition": "(0/-2)", "above_the_valence_band_eV": {"HSE06": 5.1, "DD-r²SCAN": 6.21, "r²SCAN": 4.37, "HSEsol": 5.29}, "growth_of_its_distance_from_the_valence_band_meV_per_GPa": {"HSE06": 63, "DD-r²SCAN": 63, "r²SCAN": 61, "HSEsol": 60}, "growth_of_its_distance_from_the_conduction_band_meV_per_GPa": {"HSE06": -39, "DD-r²SCAN": -39, "r²SCAN": -36, "HSEsol": -38}}], "agreement_of_the_methods": "Each of the defect's volumes and slopes has 3 to 4 methods. Of the 15 that aren't close to zero, they agree on every sign, and their range is a median 13% of the largest size. They agree on the order of the charges' volumes. With r²SCAN in VASP at 600 eV, on the same lattice, elastic constants and k-points, the relaxation volume of the charge 0 is -0.8 Å³ against -1.0, which differs by 2% of the host's volume per atom. Its dipole's components change by up to 0.6 eV and its principal values by 0.6, of at most 2.2.", "series_in_HSE06": {"hydrostatic_pressure": {"volume_change_%": [-1.5, 0.0, 1.5], "pressure_GPa": [3.61, 0.0, -3.33], "band_gap_eV": [7.323, 7.238, 7.152], "charge_+1": {"change_in_formation_energy_meV": [-4, 0, -1], "the_same_at_the_conduction_band_meV": [80, 0, -87], "mean_distance_from_Sn_to_its_7_nearest_O_Å": [2.12, 2.131, 2.142]}, "charge_0": {"change_in_formation_energy_meV": [-32, 0, 28], "mean_distance_from_Sn_to_its_8_nearest_O_Å": [2.173, 2.185, 2.197]}, "charge_-2": {"change_in_formation_energy_meV": [408, 0, -411], "mean_distance_from_Sn_to_its_8_nearest_O_Å": [2.398, 2.413, 2.429]}, "(+1/0)_above_the_valence_band_eV": [0.027, 0.055, 0.084], "(0/-2)_above_the_valence_band_eV": [5.324, 5.104, 4.884]}, "biaxial_strain_on_(0 0 1)": {"strain_%": [-2.0, -1.0, 0.0, 1.0, 2.0], "stress_GPa": [-9.11, -4.33, 0.0, 3.88, 7.31], "volume_change_per_unit_strain": 1.39, "band_gap_eV": [7.374, 7.32, 7.238, 7.15, 7.062], "rise_of_the_valence_top_beyond_its_mean_slope_meV": [-2, 1, 0, 5, 11], "charge_+1": {"change_in_formation_energy_meV": [-128, -55, 0, 47, 78], "the_same_at_the_conduction_band_meV": [8, 27, 0, -41, -98], "mean_distance_from_Sn_to_its_7_nearest_O_Å": [2.114, 2.123, 2.131, 2.14, 2.149]}, "charge_0": {"change_in_formation_energy_meV": [-135, -62, 0, 51, 89], "mean_distance_from_Sn_to_its_8_nearest_O_Å": [2.172, 2.178, 2.185, 2.192, 2.2]}, "charge_-2": {"change_in_formation_energy_meV": [710, 349, 0, -353, -698], "mean_distance_from_Sn_to_its_8_nearest_O_Å": [2.391, 2.402, 2.413, 2.425, 2.436]}, "(+1/0)_above_the_valence_band_eV": [0.048, 0.048, 0.055, 0.059, 0.066], "(0/-2)_above_the_valence_band_eV": [5.527, 5.31, 5.104, 4.902, 4.71]}, "uniaxial_stress_along_[1 0 0]_unless_another_is_named": {"strain_%": [-1.0, 0.0, 1.0], "stress_GPa": [-4.05, 0.0, 3.74], "volume_change_per_unit_strain": 0.66, "band_gap_eV": [7.277, 7.238, 7.197], "charge_+1": {"direction": ["[0 1 0]", null, "[1 0 0]"], "change_in_formation_energy_meV": [-30, 0, 19], "the_same_at_the_conduction_band_meV": [9, 0, -22], "mean_distance_from_Sn_to_its_7_nearest_O_Å": [2.128, 2.131, 2.136]}, "charge_0": {"change_in_formation_energy_meV": [-29, 0, 25], "mean_distance_from_Sn_to_its_8_nearest_O_Å": [2.182, 2.185, 2.189]}, "charge_-2": {"change_in_formation_energy_meV": [165, 0, -168], "mean_distance_from_Sn_to_its_8_nearest_O_Å": [2.408, 2.413, 2.419]}, "(+1/0)_above_the_valence_band_eV": [0.056, 0.055, 0.061], "(0/-2)_above_the_valence_band_eV": [5.201, 5.104, 5.008]}}, "run_times": ["HSE06 relaxation and search for lower states of the perfect supercell, in our DFT code (180 atoms): 38 s on one H200.", "HSE06 relaxation and search for lower states, in our DFT code, 3 runs (180 atoms): 45 to 53 s each on one H100.", "HSE06 relaxations and searches for lower states under strain of the perfect supercell, in our DFT code, 4 runs (180 atoms): 69 to 143 s each on one H200.", "HSE06 relaxations and searches for lower states under strain, in our DFT code, 3 runs (180 atoms): 291 to 310 s each on one H100.", "DD-r²SCAN relaxation and search for lower states of the perfect supercell, in our DFT code (180 atoms): 55 s on one H200.", "DD-r²SCAN relaxation and search for lower states, in our DFT code, 3 runs (180 atoms): 60 to 93 s each on one H100.", "r²SCAN relaxation and search for lower states of the perfect supercell, in our DFT code (180 atoms): 201 s on 16 vCPUs (AMD EPYC).", "r²SCAN relaxation and search for lower states, in our DFT code, 3 runs (180 atoms): 180 to 366 s each on 16 vCPUs (AMD EPYC).", "HSEsol relaxation and search for lower states of the perfect supercell, in our DFT code (180 atoms): 69 s on one H100.", "HSEsol relaxation and search for lower states, in our DFT code, 3 runs (180 atoms): 58 to 66 s each on one H100."]}